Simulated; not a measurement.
{"series": "Adsorption of SiH2Cl2 on AlN(10-10)", "what_changes": "how the surface is ended", "about": "These values are gathered from the members' own records, and the series may have further members that aren't given here. A pair of members is compared in the methods that have both. The methods disagree on it if two put it in opposite orders, each by more than any stated margin, and it's otherwise too close to tell if one is within that margin. Signs are counted likewise. A percentage is null where the mean size is within the margin. Agreement between methods doesn't show that they're right.", "quantities": [{"quantity": "adsorption energy, in eV", "methods_and_checks": ["Plane-wave PAW DFT, with one adsorbate in a periodic slab's cell. A learned potential proposed the poses, r²SCAN+rVV10 relaxed the best, and the other functionals took its lowest structure, which they relaxed again on metals and left as it was elsewhere, so another form may be lower in them. Each value is for the lowest structure found in which the adsorbate stays whole, counted from the clean slab and the free adsorbate, and is negative for binding. A member that reacted in every start, or in effect in its lowest structure, is missing. Reactions weren't searched for and no barrier was calculated, so a member with no remark on a lower product may be only metastable too. Members can also differ in their cell, as each one's coverage shows, and unlike surfaces in their slab's thickness and in how fully they're ended."], "members": [{"member": "bare AlN(10-10)", "note": "1.1 per nm²; Si bonded to the surface's N at 1.72 Å, with 1 Si–Cl bond much stretched; the search also met a lower product of a reaction, at -3.96 eV in r²SCAN+rVV10; its class is unchecked against measurements; its own record has a doubt", "r²SCAN+rVV10": -3.23, "rev-vdW-DF2": -2.94, "RPBE-D3": -2.94, "HSE06-D3": -3.51, "ωB97M-V": -3.24}, {"member": "AlN(10-10), with one F on each top Al and one H on each top N", "note": "1.1 per nm²; no bond to the surface; the search also met a lower product of a reaction, at -0.71 eV in r²SCAN+rVV10; its class is unchecked against measurements", "r²SCAN+rVV10": -0.5, "rev-vdW-DF2": -0.41, "RPBE-D3": -0.43, "HSE06-D3": -0.56, "ωB97M-V": -0.53}, {"member": "AlN(10-10), with one NH₂ on each top Al and one H on each top N", "note": "1.1 per nm²; Si bonded to the surface's N at 1.92 Å, hydrogen-bonded, with 1 Si–Cl bond much stretched; its class is unchecked against measurements; its own record has a doubt", "r²SCAN+rVV10": -1.03, "rev-vdW-DF2": -0.88, "RPBE-D3": -0.91, "HSE06-D3": -1.29, "ωB97M-V": -1.01}, {"member": "AlN(10-10), with one OH on each top Al and one H on each top N", "note": "1.1 per nm²; Si bonded to the surface's O at 1.72 Å, hydrogen-bonded; counted from a metastable form of the clean slab; its class is unchecked against measurements", "r²SCAN+rVV10": -0.62, "rev-vdW-DF2": -0.47, "RPBE-D3": -0.33, "HSE06-D3": -0.72, "ωB97M-V": -0.58}], "agreement": {"margin": 0.05, "all methods": {"on_each_member's_sign": {"agree": 4, "disagree": 0}, "on_each_pair's_order": {"agree": 5, "disagree": 1}}, "rev-vdW-DF2 against r²SCAN+rVV10": {"on_each_member's_sign": {"agree": 4, "disagree": 0}, "on_each_pair's_order": {"agree": 6, "disagree": 0}, "mean_difference": 0.17, "mean_absolute_difference_as_percent_of_the_mean_size": 12.6, "mean_absolute_difference_in_changes_between_members_as_percent_of_their_mean_size": 7.0}, "RPBE-D3 against r²SCAN+rVV10": {"on_each_member's_sign": {"agree": 4, "disagree": 0}, "on_each_pair's_order": {"agree": 5, "disagree": 1}, "mean_difference": 0.193, "mean_absolute_difference_as_percent_of_the_mean_size": 14.3, "mean_absolute_difference_in_changes_between_members_as_percent_of_their_mean_size": 9.7}, "HSE06-D3 against r²SCAN+rVV10": {"on_each_member's_sign": {"agree": 4, "disagree": 0}, "on_each_pair's_order": {"agree": 6, "disagree": 0}, "mean_difference": -0.175, "mean_absolute_difference_as_percent_of_the_mean_size": 13.0, "mean_absolute_difference_in_changes_between_members_as_percent_of_their_mean_size": 9.5}, "ωB97M-V against r²SCAN+rVV10": {"on_each_member's_sign": {"agree": 4, "disagree": 0}, "on_each_pair's_order": {"agree": 5, "disagree": 0, "too_close_to_tell": 1}, "mean_difference": 0.005, "mean_absolute_difference_as_percent_of_the_mean_size": 1.9, "mean_absolute_difference_in_changes_between_members_as_percent_of_their_mean_size": 2.8}}}]}